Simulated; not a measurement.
{"material": "Imma MgB₇(001) on Pbcm CaNb₂O₄(010)", "family": "junctions of semiconductors and insulators", "design": {"substrate": "CaNb2O4", "film": "MgB7", "fit": 1}, "method": "One abrupt interface between two stoichiometric slabs in vacuum, at 0 K, with the film strained to the substrate. Indices are on the axes of each space group's standard setting. Each crystal was relaxed beforehand in r²SCAN+rVV10 in VASP. The learned potential PET-MAD ranked its faces and endings, and with D3 chose the arrangement, and but for magnetic metals and some other magnets set the film's thinning and inner displacements and each slab's far face, which DFT holds as they are. r²SCAN+rVV10 in our DFT code (PAW, 480 eV, dipole correction) relaxed up to 6 Å on each side of the interface, and the same atoms of each slab alone, for up to three pairs of endings. The values are those of the pair with the highest work of separation less the cost of its two cuts, which is the potential's less what the bare slabs gain in DFT. Band edges are those of the unstrained bulk crystals in HSE06, plus any spin–orbit shift from r²SCAN in VASP, lined up by the atoms' potentials in each slab's middle, and followed to the interface along any field there.", "check_against_measurements": {"summary": "The valence offsets were compared with published measurements on 103 pairs, whatever face was measured, and the conduction offsets on 40, many of them derived from measured gaps. They were 0.91 and 0.93 eV off (root mean square). Half of the valence offsets were within 0.38 eV, but 19 missed by over 1 eV, and the worst by 3.9 eV. Sorted afterwards, those with a face that is said to be made neutral by a partly filled plane, or with a warning of a field, did no better than predicting no change, and those with a gap of over 6 eV were about 1.2 eV off. The work and the dipole are unchecked. About a fifth of the library was added after this comparison: most of its magnets, ordered alloys and semimetals, every crystal of over 24 atoms, and those with Pr, Nd or a noble gas.", "properties": {"valence offset": {"bar": "missed, with a mean error in a change of 0.92 eV, against a bar of 0.35 and 1.76 for predicting no change", "least_change_taken_as_resolved": "0.95 eV"}, "conduction offset": {"bar": "missed, with a mean error in a change of 0.70 eV, against a bar of 0.35 and 1.42 for predicting no change", "least_change_taken_as_resolved": "0.95 eV"}}}, "known_limit": "Our DFT code often warns that a k-mesh, which is shifted off Γ, lacks the crystal's symmetry. For 107 bulk crystals with that warning, the HSE06 gaps were within 0.1 eV of VASP's. Its effect on the slabs is untested.", "warnings": ["Only those faces of CaNb₂O₄ that have small cells were tried, so it may have one of lower energy.", "Only those faces of MgB₇ that have small cells were tried, so it may have one of lower energy.", "Nothing tests how far the two crystals would react in time, or whether this interface could be grown. Other faces, endings or oxygen contents can give very different values."], "caution": "Some of these results are doubtful; see the notes after them.", "substrate": {"formula": "CaNb2O4", "space_group": "Pbcm", "lattice_lengths_A": [5.048, 11.88, 5.831], "face": "(010)", "cells_in_the_ending": 1, "outer_planes_before_relaxing": "Ca, O₄ at 1.7 Å, Nb₄ at 3.0 Å (the cut goes through a plane of Ca₂, and leaves it partly filled, with Ca)", "on_the_relaxed_bare_face": "each element's outermost atom lies at a depth of 0.0 Å for Ca, 1.5 Å for O and 2.7 Å for Nb", "hse06_gap_eV": 2.09, "r2scan_rvv10_gap_without_spin_orbit_coupling_eV": 1.5, "spin_orbit_coupling_included": true, "bare_ionisation_energy_eV": 2.51, "bare_electron_affinity_eV": 0.42}, "film": {"formula": "MgB7", "space_group": "Imma", "lattice_lengths_A": [5.954, 10.416, 8.092], "face": "(001)", "cells_in_the_ending": 1, "outer_planes_before_relaxing": "Mg, B₆ at 0.7 Å, MgB₂ at 1.0 Å, B₆ at 1.7 Å (the cut goes through a plane of Mg₂, and leaves it partly filled, with Mg)", "on_the_relaxed_bare_face": "each element's outermost atom lies at a depth of 0.0 Å for Mg and 0.9 Å for B", "note": "The lattice lengths are the unstrained crystal's, and the bare levels the strained film's.", "hse06_gap_eV": 2.15, "r2scan_rvv10_gap_without_spin_orbit_coupling_eV": 1.67, "spin_orbit_coupling_included": false, "bare_ionisation_energy_eV": 5.24, "bare_electron_affinity_eV": 3.09}, "fit": "1 cell of MgB₇(001) on 2 of CaNb₂O₄(010), with [100] along [001], in 58.9 Å² and 240 atoms; the film is strained by −2.1% and −3.1% in the plane and +0.9% along its normal", "values": {"valence_offset_eV": -0.79, "conduction_offset_eV": -0.73, "work_of_separation_J_per_m2": 1.7, "shortest_distance_across_A": 1.97, "interface_dipole_eV": 1.94, "alignment": "staggered (type II), with the lower conduction edge in MgB₇ and the higher valence edge in CaNb₂O₄"}, "standard_errors": {"work_of_separation_J_per_m2": 0.05, "valence_offset_eV": 0.02, "conduction_offset_eV": 0.02, "interface_dipole_eV": 0.07, "shortest_distance_across_A": 0.01}, "definitions": {"valence_offset_eV": "The film's valence edge less the substrate's.", "conduction_offset_eV": "The film's conduction edge less the substrate's.", "work_of_separation_J_per_m2": "The energy to part the interface into two relaxed slabs, with the film still strained.", "shortest_distance_across_A": "The shortest distance between an atom of the substrate and one of the film.", "interface_dipole_eV": "How far joining raises the film's levels against the substrate's, from where a common vacuum level puts them.", "standard_errors": "Rough allowances for tied endings, a field in a slab, charge in r²SCAN's bands or a semimetal's gap on the k-mesh. They aren't statistical, and leave out the method's own error."}, "search": ["the learned potential PET-MAD, with D3's dispersion, relaxed 32 placings of 2 pairs of endings, and has a work of separation of 1.93 J/m² for this one", "CaNb₂O₄ ends, before relaxing and in one cell of its face, in Ca, O₄ at 1.7 Å, Nb₄ at 3.0 Å (the cut goes through a plane of Ca₂, and leaves it partly filled, with Ca)", "MgB₇ ends, before relaxing and in one cell of its face, in Mg, B₆ at 0.7 Å, MgB₂ at 1.0 Å, B₆ at 1.7 Å (the cut goes through a plane of Mg₂, and leaves it partly filled, with Mg)"], "other_endings": ["in the same DFT with CaNb₂O₄ ending in Ca, O₄ at 1.6 Å, Nb₄ at 2.9 Å (the cut goes through a plane of Ca₂, and leaves it partly filled, with Ca), which ranks 0.06 J/m² behind: valence offset −0.75 eV, conduction offset −0.69 eV, dipole +2.08 eV and work of separation 1.59 J/m², with a bare ionisation energy of 2.42 eV for CaNb₂O₄ and Mg–O nearest across (its joined cell's furthest atom, of Mg, moved 1.94 Å; less sure, for next to no gap in the joined cell, states deep in a bare slab's gap, a rearranged joined cell and the start of a reaction or of mixing)", "another pair of endings ties with the first, in this ranking or in the potential's alone, so its values could have come first"], "bonding": "shortest distance across 1.97 Å (Mg–O, the film's atom first); contacts within 1.17 times their covalent radii and 0.7 Å of both atoms' shortest: Mg–O 5.1 per nm² at 1.97–2.16 Å, B–Ca 17.0 per nm² at 2.62–3.04 Å, Mg–Ca 1.7 per nm² at 3.34 Å", "structure": {"cell_A": [[0.0, 5.831, 0.0], [-10.097, 0.0, 0.0], [0.0, 0.0, 56.0]], "symbols": "Ca O O O O Nb Nb Nb Nb O O O O Ca Ca O O O O Nb Nb Nb Nb O O O O Ca Ca O O O O Nb Nb Nb Nb O O O O Ca Ca O O O O Nb Nb Nb Nb O O O O Ca Ca O O O O Nb Nb Nb Nb O O O O Ca Ca O O O O Nb Nb Nb Nb O O O O Ca Ca O O O O Nb Nb Nb Nb O O O O Ca Ca O O O O Nb Nb Nb Nb O O O O Ca Mg B B B B B B Mg B B B B B B B B B B B B B B B B Mg B B B B B B Mg Mg B B B B B B Mg B B B B B B B B B B B B B B B B Mg B B B B B B Mg Mg B B B B B B Mg B B B B B B B B B B B B B B B B Mg B B B B B B Mg Mg B B B B B B Mg B B B B B B B B B B B B B B B B Mg B B B B B B Mg", "substrate_atoms": 112, "positions_from_the_learned_potential_A": [[-0.81, 1.46, 7.53], [-5.03, 2.86, 9.05], [-5.03, 0.05, 9.05], [-2.47, 4.37, 9.04], [-2.45, 1.46, 9.04], [-0.81, 4.37, 10.26], [-3.32, 5.82, 10.3], [-3.32, 2.93, 10.3], [-0.82, 1.46, 10.42], [-2.47, 4.37, 11.57], [-2.52, 1.46, 11.62], [-5.01, 2.96, 11.66], [-5.0, 5.79, 11.66], [-4.08, 1.46, 13.24], [-0.97, 4.37, 13.33], [-0.04, 2.89, 14.92], [-0.04, 0.03, 14.92], [-2.56, 4.37, 14.94], [-2.59, 1.46, 14.99], [-4.24, 4.37, 16.21], [-1.74, 0.0, 16.25], [-1.74, 2.92, 16.25], [-4.24, 1.46, 16.3], [-2.59, 4.37, 17.52], [-2.56, 1.46, 17.56], [-0.04, 2.94, 17.59], [-0.04, 5.8, 17.59], [-0.97, 1.46, 19.18], [-4.08, 4.37, 19.27], [-5.01, 2.89, 20.86], [-5.01, 0.03, 20.86], [-2.49, 4.37, 20.88], [-2.46, 1.46, 20.93], [-0.8, 4.37, 22.15], [-3.31, 0.0, 22.19], [-3.31, 2.92, 22.19], [-0.8, 1.46, 22.24], [-2.46, 4.37, 23.46], [-2.49, 1.46, 23.5], [-5.01, 2.94, 23.53], [-5.01, 5.8, 23.53], [-4.08, 1.46, 25.12], [-0.97, 4.37, 25.2], [-0.03, 2.88, 26.76], [-0.03, 0.02, 26.76], [-2.57, 4.37, 26.77], [-2.6, 1.45, 26.83], [-4.24, 4.37, 28.03], [-1.74, 5.83, 28.08], [-1.74, 2.91, 28.08], [-4.26, 1.46, 28.17], [-2.58, 4.37, 29.35], [-2.52, 1.46, 29.38], [-0.08, 2.95, 29.38], [-0.08, 5.79, 29.37], [-4.09, 4.38, 31.13], [-5.86, 1.46, 7.53], [-10.08, 2.86, 9.05], [-10.08, 0.05, 9.05], [-7.52, 4.37, 9.04], [-7.5, 1.46, 9.04], [-5.86, 4.37, 10.26], [-8.37, 5.82, 10.3], [-8.37, 2.93, 10.3], [-5.87, 1.46, 10.42], [-7.51, 4.37, 11.57], [-7.56, 1.46, 11.62], [-10.05, 2.96, 11.66], [-10.05, 5.79, 11.66], [-9.13, 1.46, 13.24], [-6.01, 4.37, 13.33], [-5.09, 2.89, 14.92], [-5.09, 0.03, 14.92], [-7.61, 4.37, 14.94], [-7.64, 1.46, 14.99], [-9.29, 4.37, 16.21], [-6.79, 0.0, 16.25], [-6.79, 2.92, 16.25], [-9.29, 1.46, 16.3], [-7.64, 4.37, 17.52], [-7.61, 1.46, 17.56], [-5.09, 2.94, 17.59], [-5.09, 5.8, 17.59], [-6.01, 1.46, 19.18], [-9.13, 4.37, 19.27], [-10.06, 2.89, 20.86], [-10.06, 0.03, 20.86], [-7.54, 4.37, 20.88], [-7.51, 1.46, 20.93], [-5.85, 4.37, 22.15], [-8.36, 0.0, 22.19], [-8.36, 2.92, 22.19], [-5.85, 1.46, 22.24], [-7.51, 4.37, 23.46], [-7.54, 1.46, 23.5], [-10.06, 2.94, 23.53], [-10.06, 5.8, 23.53], [-9.13, 1.46, 25.12], [-6.01, 4.37, 25.2], [-5.1, 2.88, 26.78], [-5.1, 0.03, 26.78], [-7.6, 4.37, 26.84], [-7.63, 1.45, 26.87], [-9.29, 4.37, 28.05], [-6.79, 0.01, 28.16], [-6.79, 2.9, 28.16], [-9.29, 1.46, 28.18], [-7.69, 4.37, 29.38], [-7.63, 1.46, 29.38], [-5.05, 2.97, 29.37], [-5.05, 5.77, 29.37], [-9.5, 4.37, 31.15], [-1.72, 5.62, 48.47], [-3.47, 4.38, 47.75], [-10.06, 4.38, 47.75], [-4.89, 3.54, 47.56], [-8.61, 5.23, 47.57], [-4.92, 5.22, 47.57], [-8.63, 3.54, 47.56], [-6.78, 1.39, 47.52], [-0.9, 1.48, 47.16], [-2.53, 1.48, 47.16], [-3.44, 0.05, 46.82], [-0.02, 2.89, 46.83], [-3.42, 2.89, 46.82], [-10.09, 0.05, 46.81], [-5.94, 4.37, 46.45], [-7.59, 4.37, 46.45], [-2.54, 4.38, 46.23], [-0.89, 4.38, 46.23], [-5.02, 2.89, 45.97], [-8.5, 0.03, 45.96], [-5.03, 0.03, 45.97], [-8.51, 2.89, 45.97], [-7.8, 1.46, 45.4], [-5.74, 1.46, 45.4], [-1.72, 1.49, 45.01], [-3.55, 5.3, 45.07], [-9.98, 3.46, 45.07], [-3.55, 3.46, 45.07], [-9.98, 5.29, 45.07], [-5.04, 4.38, 44.9], [-8.49, 4.38, 44.9], [-6.76, 2.93, 44.32], [-6.77, 0.01, 44.3], [-8.46, 1.47, 43.71], [-5.07, 1.47, 43.71], [-9.97, 0.54, 43.6], [-3.57, 2.39, 43.6], [-9.96, 2.39, 43.6], [-3.57, 0.54, 43.6], [-1.71, 4.37, 43.37], [-5.71, 4.39, 43.23], [-7.82, 4.37, 43.23], [-8.49, 2.91, 42.65], [-5.04, 0.02, 42.65], [-8.5, 0.01, 42.65], [-5.03, 2.92, 42.65], [-0.88, 1.47, 42.45], [-2.56, 1.46, 42.45], [-7.61, 1.46, 42.1], [-5.93, 1.47, 42.1], [-10.09, 0.02, 41.91], [-3.44, 2.91, 41.91], [-10.08, 2.92, 41.91], [-3.45, 0.01, 41.91], [-2.78, 4.37, 41.33], [-0.66, 4.39, 41.33], [-6.77, 4.37, 41.18], [-8.61, 2.38, 40.95], [-4.92, 0.55, 40.95], [-8.61, 0.54, 40.96], [-4.92, 2.39, 40.96], [-0.02, 1.46, 40.84], [-3.42, 1.47, 40.84], [-1.72, 0.01, 40.24], [-1.72, 2.92, 40.24], [-3.42, 4.39, 39.64], [-0.02, 4.38, 39.63], [-4.92, 3.47, 39.52], [-8.62, 5.29, 39.52], [-4.92, 5.3, 39.51], [-8.61, 3.46, 39.52], [-6.76, 1.45, 39.29], [-0.66, 1.47, 39.14], [-2.77, 1.46, 39.14], [-3.44, 5.83, 38.56], [-10.09, 2.93, 38.56], [-3.45, 2.93, 38.57], [-10.08, 0.0, 38.57], [-5.93, 4.38, 38.37], [-7.61, 4.38, 38.37], [-2.56, 4.38, 38.02], [-0.88, 4.38, 38.02], [-5.04, 2.93, 37.83], [-8.49, 5.83, 37.83], [-5.03, 0.0, 37.82], [-8.5, 2.93, 37.82], [-7.83, 1.46, 37.24], [-5.71, 1.47, 37.24], [-1.72, 1.46, 37.05], [-3.56, 5.31, 36.87], [-9.97, 3.45, 36.87], [-3.57, 3.45, 36.87], [-9.97, 5.31, 36.87], [-5.07, 4.38, 36.76], [-8.46, 4.38, 36.76], [-6.77, 2.91, 36.15], [-6.76, 0.02, 36.14], [-8.5, 1.47, 35.58], [-5.03, 1.47, 35.57], [-9.99, 0.55, 35.39], [-3.54, 2.38, 35.39], [-9.99, 2.38, 35.39], [-3.54, 0.55, 35.39], [-1.72, 4.36, 35.45], [-5.71, 4.38, 35.09], [-7.82, 4.38, 35.1], [-8.51, 2.94, 34.5], [-5.02, 5.82, 34.5], [-8.52, 5.82, 34.51], [-5.02, 2.94, 34.5], [-0.88, 1.46, 34.2], [-2.55, 1.47, 34.21], [-7.6, 1.46, 34.02], [-5.93, 1.46, 34.02], [-0.0, 5.81, 33.63], [-3.43, 2.95, 33.63], [-0.0, 2.95, 33.63], [-3.43, 5.81, 33.63], [-2.52, 4.38, 33.3], [-0.91, 4.38, 33.31], [-6.82, 4.45, 33.04], [-8.59, 2.32, 32.88], [-4.93, 0.6, 32.88], [-8.59, 0.59, 32.88], [-4.93, 2.32, 32.89], [-10.05, 1.46, 32.65], [-3.47, 1.46, 32.66], [-1.69, 1.48, 31.16]], "relaxed_positions_A": [[-0.81, 1.46, 7.53], [-5.03, 2.86, 9.05], [-5.03, 0.05, 9.05], [-2.47, 4.37, 9.04], [-2.45, 1.46, 9.04], [-0.81, 4.37, 10.26], [-3.32, 5.82, 10.3], [-3.32, 2.93, 10.3], [-0.82, 1.46, 10.42], [-2.47, 4.37, 11.57], [-2.52, 1.46, 11.62], [-5.01, 2.96, 11.66], [-5.0, 5.79, 11.66], [-4.08, 1.46, 13.24], [-0.97, 4.37, 13.33], [-0.04, 2.89, 14.92], [-0.04, 0.03, 14.92], [-2.56, 4.37, 14.94], [-2.59, 1.46, 14.99], [-4.24, 4.37, 16.21], [-1.74, 0.0, 16.25], [-1.74, 2.92, 16.25], [-4.24, 1.46, 16.3], [-2.59, 4.37, 17.52], [-2.56, 1.46, 17.56], [-0.04, 2.94, 17.59], [-0.04, 5.8, 17.59], [-0.97, 1.46, 19.18], [-4.08, 4.37, 19.27], [-5.01, 2.89, 20.86], [-5.01, 0.03, 20.86], [-2.49, 4.37, 20.88], [-2.46, 1.46, 20.93], [-0.8, 4.37, 22.15], [-3.31, 0.0, 22.19], [-3.31, 2.92, 22.19], [-0.8, 1.46, 22.24], [-2.46, 4.37, 23.46], [-2.49, 1.46, 23.5], [-5.01, 2.94, 23.53], [-5.01, 5.8, 23.53], [-4.08, 1.46, 25.12], [-0.97, 4.37, 25.2], [-0.04, 2.9, 26.77], [-0.04, 0.03, 26.77], [-2.58, 4.38, 26.77], [-2.63, 1.47, 26.84], [-4.26, 4.38, 28.03], [-1.76, 5.84, 28.07], [-1.76, 2.93, 28.07], [-4.28, 1.46, 28.18], [-2.6, 4.38, 29.32], [-2.55, 1.47, 29.39], [-0.12, 2.93, 29.44], [-0.12, 5.84, 29.44], [-4.01, 4.38, 31.09], [-5.86, 1.46, 7.53], [-10.08, 2.86, 9.05], [-10.08, 0.05, 9.05], [-7.52, 4.37, 9.04], [-7.5, 1.46, 9.04], [-5.86, 4.37, 10.26], [-8.37, 5.82, 10.3], [-8.37, 2.93, 10.3], [-5.87, 1.46, 10.42], [-7.51, 4.37, 11.57], [-7.56, 1.46, 11.62], [-10.05, 2.96, 11.66], [-10.05, 5.79, 11.66], [-9.13, 1.46, 13.24], [-6.01, 4.37, 13.33], [-5.09, 2.89, 14.92], [-5.09, 0.03, 14.92], [-7.61, 4.37, 14.94], [-7.64, 1.46, 14.99], [-9.29, 4.37, 16.21], [-6.79, 0.0, 16.25], [-6.79, 2.92, 16.25], [-9.29, 1.46, 16.3], [-7.64, 4.37, 17.52], [-7.61, 1.46, 17.56], [-5.09, 2.94, 17.59], [-5.09, 5.8, 17.59], [-6.01, 1.46, 19.18], [-9.13, 4.37, 19.27], [-10.06, 2.89, 20.86], [-10.06, 0.03, 20.86], [-7.54, 4.37, 20.88], [-7.51, 1.46, 20.93], [-5.85, 4.37, 22.15], [-8.36, 0.0, 22.19], [-8.36, 2.92, 22.19], [-5.85, 1.46, 22.24], [-7.51, 4.37, 23.46], [-7.54, 1.46, 23.5], [-10.06, 2.94, 23.53], [-10.06, 5.8, 23.53], [-9.13, 1.46, 25.12], [-6.01, 4.37, 25.2], [-5.13, 2.88, 26.8], [-5.13, 0.04, 26.8], [-7.61, 4.38, 26.87], [-7.66, 1.47, 26.89], [-9.32, 4.38, 28.08], [-6.82, 0.02, 28.18], [-6.82, 2.91, 28.18], [-9.31, 1.47, 28.16], [-7.72, 4.38, 29.41], [-7.65, 1.47, 29.38], [-5.06, 2.99, 29.38], [-5.06, 5.77, 29.38], [-9.43, 4.44, 31.17], [-1.59, 5.61, 48.49], [-3.34, 4.36, 47.77], [-9.93, 4.37, 47.78], [-4.77, 3.53, 47.58], [-8.48, 5.21, 47.6], [-4.79, 5.21, 47.59], [-8.51, 3.52, 47.58], [-6.65, 1.37, 47.55], [-0.78, 1.47, 47.18], [-2.4, 1.47, 47.18], [-3.31, 0.04, 46.84], [0.11, 2.87, 46.85], [-3.29, 2.87, 46.85], [-9.96, 0.04, 46.84], [-5.81, 4.36, 46.47], [-7.47, 4.36, 46.47], [-2.42, 4.36, 46.25], [-0.76, 4.36, 46.25], [-4.89, 2.88, 45.99], [-8.38, 0.02, 45.99], [-4.9, 0.02, 45.99], [-8.38, 2.88, 46.0], [-7.67, 1.45, 45.42], [-5.61, 1.45, 45.42], [-1.59, 1.47, 45.03], [-3.42, 5.28, 45.09], [-9.86, 3.45, 45.09], [-3.42, 3.45, 45.09], [-9.86, 5.28, 45.09], [-4.91, 4.37, 44.93], [-8.37, 4.37, 44.92], [-6.64, 2.92, 44.35], [-6.64, -0.01, 44.32], [-8.33, 1.45, 43.74], [-4.95, 1.45, 43.74], [-9.84, 0.52, 43.63], [-3.44, 2.38, 43.62], [-9.84, 2.38, 43.62], [-3.44, 0.52, 43.63], [-1.59, 4.35, 43.4], [-5.58, 4.37, 43.25], [-7.69, 4.36, 43.25], [-8.36, 2.9, 42.67], [-4.92, 0.0, 42.67], [-8.37, -0.0, 42.67], [-4.9, 2.9, 42.68], [-0.75, 1.45, 42.48], [-2.43, 1.45, 42.48], [-7.48, 1.45, 42.12], [-5.8, 1.45, 42.13], [-9.96, 0.0, 41.93], [-3.31, 2.9, 41.93], [-9.95, 2.9, 41.93], [-3.33, 0.0, 41.93], [-2.65, 4.36, 41.35], [-0.53, 4.37, 41.35], [-6.64, 4.35, 41.2], [-8.49, 2.36, 40.97], [-4.79, 0.54, 40.98], [-8.48, 0.53, 40.98], [-4.79, 2.38, 40.98], [0.11, 1.45, 40.86], [-3.29, 1.46, 40.86], [-1.59, -0.01, 40.26], [-1.59, 2.91, 40.26], [-3.29, 4.37, 39.66], [0.11, 4.36, 39.66], [-4.79, 3.45, 39.54], [-8.49, 5.28, 39.54], [-4.79, 5.29, 39.54], [-8.49, 3.44, 39.54], [-6.64, 1.44, 39.31], [-0.54, 1.46, 39.17], [-2.64, 1.44, 39.17], [-3.31, 5.81, 38.59], [-9.97, 2.92, 38.59], [-3.33, 2.91, 38.59], [-9.95, -0.01, 38.59], [-5.8, 4.37, 38.39], [-7.48, 4.36, 38.39], [-2.43, 4.37, 38.04], [-0.75, 4.37, 38.04], [-4.92, 2.92, 37.85], [-8.36, 5.82, 37.85], [-4.9, -0.01, 37.84], [-8.37, 2.92, 37.84], [-7.7, 1.45, 37.27], [-5.58, 1.46, 37.27], [-1.59, 1.47, 37.09], [-3.45, 5.29, 36.9], [-9.84, 3.45, 36.89], [-3.45, 3.45, 36.9], [-9.83, 5.29, 36.9], [-4.95, 4.37, 36.79], [-8.33, 4.36, 36.79], [-6.64, 2.89, 36.14], [-6.64, -0.0, 36.15], [-8.37, 1.44, 35.6], [-4.91, 1.45, 35.57], [-9.87, 0.54, 35.43], [-3.42, 2.36, 35.43], [-9.86, 2.37, 35.43], [-3.42, 0.54, 35.43], [-1.6, 4.39, 35.46], [-5.56, 4.36, 35.1], [-7.72, 4.36, 35.1], [-8.39, 2.91, 34.51], [-4.87, 5.8, 34.53], [-8.42, 5.8, 34.55], [-4.9, 2.92, 34.5], [-0.77, 1.44, 34.28], [-2.4, 1.44, 34.28], [-7.49, 1.42, 34.04], [-5.8, 1.43, 34.01], [0.08, 5.77, 33.7], [-3.29, 2.92, 33.65], [0.09, 2.9, 33.66], [-3.27, 5.78, 33.67], [-2.39, 4.35, 33.31], [-0.78, 4.34, 33.35], [-6.65, 4.82, 33.07], [-8.58, 2.18, 32.97], [-4.76, 0.58, 32.87], [-8.51, 0.53, 32.88], [-4.75, 2.26, 32.91], [-10.05, 1.4, 32.69], [-3.31, 1.43, 32.8], [-1.08, 1.48, 30.7]], "largest_force_eV_per_A": 0.193}, "notes_on_the_results": {"warnings": ["Alone, the slab of CaNb₂O₄ has states deep in its gap, as a face that isn't fully reconstructed does. Its bare levels, the dipole and the work may therefore be far from a real surface's, and so may the line-up where the crystals hardly bond.", "Alone, the slab of MgB₇ has states deep in its gap, as a face that isn't fully reconstructed does. Its bare levels, the dipole and the work may therefore be far from a real surface's, and so may the line-up where the crystals hardly bond.", "The joined cell has next to no gap in r²SCAN, so the offsets depend on how the states there are filled.", "The joined cell has rearranged, moving an atom of Mg in MgB₇ by 2.1 Å, and another search could end elsewhere.", "The crystals have begun to react or mix, and the values include that. These atoms have lost at least half of their shortest bonds to their own crystal, and are bonded to the other: 1 Mg of MgB₇ (from B to O).", "Relaxation hadn't settled in the joined cell (0.19 eV/Å)."]}, "run_times": ["structure search with the learned potential PET-MAD and D3 (240 atoms): 536 s on 16 vCPUs (AMD EPYC).", "r²SCAN+rVV10 potentials and edges of a bulk crystal in our DFT code, 2 runs (28 to 32 atoms): 11 to 12 s each on 16 vCPUs (Intel Xeon).", "HSE06 band edges of a bulk crystal in our DFT code (28 atoms): 9 s on 60 vCPUs (AMD EPYC).", "HSE06 band edges of a bulk crystal in our DFT code (32 atoms): 22 s on 16 vCPUs (Intel Xeon).", "r²SCAN+rVV10 relaxation of a slab in our DFT code, 7 runs (112 to 240 atoms): 1,395 to 5,668 s each on 16 vCPUs (Intel Xeon).", "r²SCAN+rVV10 single point of a slab in our DFT code, 4 runs (112 to 240 atoms): 227 to 1,935 s each on 16 vCPUs (AMD EPYC, Intel Xeon).", "r²SCAN+rVV10 relaxation of a slab in our DFT code (128 atoms): 96 s on 16 vCPUs (Intel Xeon).", "r²SCAN+rVV10 single point of a slab in our DFT code (128 atoms): 39 s on 16 vCPUs (Intel Xeon)."]}